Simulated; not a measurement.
{"title": "K dissolved in Ta₄N₅", "series": ["Guests in Ta₄N₅, between the sites", "Guests in Ta₄N₅, on the Ta site", "K in conducting nitrides, between the sites", "K in conducting nitrides, on a metal's site"], "method": "Plane-wave PAW DFT in our DFT code, in a neutral periodic cell of the ideal crystal, of fixed size, at 0 K, with no zero-point energy or spin–orbit coupling. The learned potential PET-MAD-S 1.6 proposed starting structures, and gives none of the values. r²SCAN relaxed them with quicker settings: a 2×2×2 k-mesh, a smearing of 0.2 eV, coarser grids, larger cores for a host's late metals, and plane waves that fade out around 390 eV. r²SCAN's energies are single points at those structures, on a 5×5×5 mesh (interpolated from a coarser one) with that cutoff at 510 eV and a search for lower electronic and magnetic states, and are extrapolated from a smearing of 0.1 eV to none. PBEsol, RPBE and optB86b-vdW gave single points on the coarse mesh, with spin only where r²SCAN has moments and with those structures stretched to each one's own lattice, and take r²SCAN's correction for the mesh. Tantalum has 13 valence electrons.", "definitions": "A solution energy is that of putting one guest atom in the crystal, and is positive where that costs energy. The guest comes from body-centred cubic K. A removed host atom goes to a reservoir at either of two limits. Each is where the host meets that pure element (body-centred cubic Ta; N₂ gas) or, if that comes first, where the other element's vacancies cost nothing. Each method has its own limits, which are named as in r²SCAN. These are outer bounds, which ignore antisites, the host's other compounds and any that the guest would form. A relaxation volume is by how much the defect would swell the crystal at a fixed shape (which the bulk modulus also assumes), from the cell's pressure. The strain energy is roughly what that swelling would take off the solution energy, and hasn't been taken off. A route's highest saddle includes the making of any vacancy, and so is its activation energy in equilibrium, along its easiest direction. Routes and sites that aren't listed aren't compared, and may be lower.", "known_errors": "These solution energies haven't been checked against measurements. Interstitials' barriers in compounds haven't been checked against measurements. In tests, a final mesh 1.6 times as dense moved 9 solution energies by 0.03 eV on average (0.9% of their size, and 0.06 eV at most). Cells of twice the size moved 15 solution energies by 0.05 eV on average (1.4% of their size, and 0.19 eV at most). VASP in our DFT code's place moved 9 solution energies by 0.01 eV on average (0.3% of their size, and 0.03 eV at most).", "host": {"name": "Ta₄N₅", "structure": "rock salt with ordered vacancies on a fifth of the metal sites", "space_group": "I4/m (87)", "r²SCAN lattice constants, Å": [6.864, 6.864, 4.267], "r²SCAN bulk modulus, GPa": 311, "supercell": "135 sites, at least 12.6 Å from their images", "formation energy, eV per atom": {"r²SCAN": -1.26, "PBEsol": -1.26, "RPBE": -0.89, "optB86b-vdW": -1.26}, "r²SCAN mean Bader charges, e": {"Ta": 2.19, "N": -1.75}, "r²SCAN chemical potentials, in eV from the pure elements'": {"Ta-rich": {"Ta": 0.0, "N": -2.27}, "N-rich (where Ta vacancies cost nothing)": {"Ta": -1.96, "N": -0.7}}}, "sites": {"on the Ta site": {"solution energy, eV": {"against pure Ta": {"r²SCAN": 5.11, "PBEsol": 5.6, "RPBE": 5.27, "optB86b-vdW": 5.21}, "Ta-rich": {"r²SCAN": 5.11, "PBEsol": 5.6, "RPBE": 5.27, "optB86b-vdW": 5.21}, "N-rich (where Ta vacancies cost nothing)": {"r²SCAN": 3.15, "PBEsol": 2.77, "RPBE": 3.51, "optB86b-vdW": 2.66}}, "agreement": "r²SCAN, PBEsol, RPBE and optB86b-vdW put its value against pure Ta from 5.11 to 5.60 eV, a spread of 10% of r²SCAN's value.", "in r²SCAN": {"guest's nearest atoms' distances, Å": {"N": [2.32, 2.32, 2.33, 2.35, 2.37, 2.38], "Ta": [2.97, 3.0, 3.01]}, "guest's Bader charge, e": 0.63, "guest's Bader volume, Å³": 11.6, "guest's moment, μB": 0.0, "relaxation volume, Å³": 9.8, "those distances in the perfect crystal, Å": {"N": [2.07, 2.14, 2.14, 2.17, 2.2, 2.21]}, "guest's distance from the site, Å": 0.03, "largest move of a host atom, Å": 0.28, "strain energy of the fixed cell, eV": 0.06, "atoms around the guest (x y z from it, Å)": "N 0.02 -0.27 -2.30; N 0.03 -0.27 2.31; N -2.19 0.80 0.00; N 0.75 2.23 0.01; N -0.63 -2.29 0.01; N 2.21 -0.89 0.00; Ta -1.20 2.72 0.02; Ta 2.77 1.15 0.02; Ta -2.07 0.46 -2.14; Ta -2.07 0.45 2.15; Ta -0.75 -2.21 -2.08; Ta 2.19 -0.78 2.10; Ta -0.75 -2.21 2.10; Ta 2.19 -0.78 -2.11; Ta 1.45 -2.94 0.00"}}, "added, as an interstitial": {"solution energy, eV": {"r²SCAN": 4.19, "PBEsol": 4.01, "RPBE": 4.66, "optB86b-vdW": 3.82}, "agreement": "r²SCAN, PBEsol, RPBE and optB86b-vdW put it from 3.82 to 4.66 eV, a spread of 20% of r²SCAN's value.", "in r²SCAN": {"form": "The guest lies off the sites, 2.13 Å from the nearest.", "guest's nearest atoms' distances, Å": {"N": [2.34, 2.34, 2.34, 2.34, 2.35, 2.35]}, "guest's Bader charge, e": 0.58, "guest's Bader volume, Å³": 11.1, "guest's moment, μB": 0.0, "relaxation volume, Å³": 12.7, "atoms around the guest (x y z from it, Å)": "N -2.24 0.69 -0.01; N -0.69 -2.24 0.01; N 0.69 2.24 0.01; N 2.24 -0.69 -0.01; N 0.00 0.00 -2.35; N 0.00 0.00 2.35; Ta 1.96 -0.75 2.23; Ta 0.75 1.96 -2.23; Ta -0.75 -1.96 -2.23; Ta -1.96 0.75 2.23; Ta -0.75 -1.97 2.24; Ta -1.97 0.75 -2.24; Ta 1.97 -0.75 -2.24; Ta 0.75 1.97 2.24; Ta 1.53 -2.79 0.01; Ta 2.79 1.53 -0.01; Ta -1.53 2.79 0.01; Ta -2.79 -1.53 -0.01", "strain energy of the fixed cell, eV": 0.1}}}, "compared": {"Ta-rich": {"lowest of these sites": {"r²SCAN": "interstitial", "PBEsol": "interstitial", "RPBE": "interstitial", "optB86b-vdW": "interstitial"}, "each route's highest saddle over the guest on its lowest site, eV": {"as an interstitial": {"r²SCAN": 5.33, "PBEsol": 5.63, "RPBE": 5.01, "optB86b-vdW": 5.44}}}, "N-rich (where Ta vacancies cost nothing)": {"lowest of these sites": {"r²SCAN": "Ta site", "PBEsol": "Ta site", "RPBE": "Ta site", "optB86b-vdW": "Ta site"}, "each route's highest saddle over the guest on its lowest site, eV": {"as an interstitial": {"r²SCAN": 6.37, "PBEsol": 6.88, "RPBE": 6.16, "optB86b-vdW": 6.6}}}}, "run_times": ["r²SCAN relaxation of the perfect supercell, in our DFT code (135 atoms): 188 s on 16 vCPUs (AMD EPYC).", "r²SCAN single points at the full cutoff, on the fine mesh with a search for lower electronic states, and on the coarse mesh, in our DFT code (135 atoms): 647 s on 16 vCPUs (AMD EPYC).", "single points in PBEsol, RPBE, optB86b-vdW, in our DFT code (135 atoms): 196 s on 8 vCPUs (AMD EPYC).", "relaxations of a reference crystal or molecule in each functional, in our DFT code, 8 runs (1 to 9 atoms): 5 to 170 s each on 8 vCPUs (AMD EPYC).", "a search for single sites' forms with the learned potential PET-MAD-S 1.6, which only proposes structures (135 atoms): 101 s on 4 vCPUs (AMD EPYC).", "r²SCAN relaxations of one site, in our DFT code (135 atoms): 198 s on 8 vCPUs (AMD EPYC 9755).", "r²SCAN single points at the full cutoff, on the fine mesh with a search for lower electronic states, and on the coarse mesh, in our DFT code, 4 runs (135 to 136 atoms): 39 to 54 s each on one H100.", "single points in PBEsol, RPBE, optB86b-vdW, in our DFT code, 2 runs (135 to 136 atoms): 11 to 20 s each on one H100.", "a search for forms and paths with the learned potential PET-MAD-S 1.6, which only proposes structures, 2 runs (136 atoms): 3,152 to 3,490 s each on 8 vCPUs (AMD EPYC, Intel Xeon).", "a stretch of the search for the lowest path, which is many r²SCAN relaxations and elastic bands, in our DFT code, 3 runs (136 atoms): 294 to 336 s each on one H100.", "a search for forms and paths with the learned potential PET-OMat-S 1.0, which only proposes structures (136 atoms): 1,664 s on 8 vCPUs (Intel Xeon)."]}